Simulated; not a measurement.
{"formula": "Pd2IrTe6", "space_group": "P-31m", "property": "orbital make-up of the electronic states", "method": {"name": "r²SCAN+rVV10, with Löwdin's projections of the states", "program": "our DFT code", "known_error": "In our tests on 61 crystals, our DFT code and VASP agreed within 0.05 eV on a centre and 1 point on a share nine times in ten, but another choice of orbitals often changes a share by 10 to 60% of itself, and typically moves a centre by 0.1 eV, or by 0.3 for an early metal's d and 0.7 for a metal's p."}, "notes": ["Our DFT code projects the states on free atoms' orbitals, made orthogonal by Löwdin's method, and our own script averages over energy, so counts and shares are approximate.", "A shell's centre is the mean energy of the middle 80% of its filled states, over all its element's atoms, and its marks are the means around their 10% and 90% points. Its count includes its share of the bonds, so a formally empty shell has one too.", "Energies are from the Fermi level, and states are counted down to −12 eV, or −17 for Te 5s and Te 5p. A shell may have gaps between its marks, so its centre is a mean and needn't be a level. Weight in a distant band can pull a mark far out, and the centre too.", "Densities of states are of both spins, and are converged to about 5%, except beside narrow peaks and in dips. Those at the Fermi level are averaged over about 0.1 eV, so beside a steep edge they take in its tail.", "The rest of the states lies in shells that aren't named, such as most elements' outer s, or in no orbital, as between the atoms. Most metals' empty p shells aren't projected on, so their neighbours' counts and shares take in part of that weight.", "These states are calculated without spin–orbit coupling, which would split Ir 5d and Te 5p."], "values": {"filled_shells": {"Pd 4d": {"electrons_per_atom": 9.1, "centre_eV": -3.76, "lower_mark_eV": -5.3, "upper_mark_eV": -2.2}, "Ir 5d": {"electrons_per_atom": 8.1, "centre_eV": -2.98, "lower_mark_eV": -5.3, "upper_mark_eV": -1.1}, "Te 5s": {"electrons_per_atom": 1.9, "centre_eV": -11.66, "lower_mark_eV": -12.9, "upper_mark_eV": -6.8}, "Te 5p": {"electrons_per_atom": 4.1, "centre_eV": -3.45, "lower_mark_eV": -5.9, "upper_mark_eV": -0.8}}, "states_at_the_fermi_level_per_eV_per_atom": 0.31, "mean_states_per_eV_per_atom_in_ranges_from_the_fermi_level": {"−1.5 to 0 eV": 0.58, "−0.3 to 0 eV": 0.36, "0 to 0.3 eV": 0.3, "0 to 1.5 eV": 0.43}, "shares_at_the_fermi_level_percent": {"Te 5p": 70, "Pd 4d": 14, "Ir 5d": 7, "Te 5s": 4, "the rest": 5}, "states_at_the_fermi_level_per_eV_per_atom_of_its_element": {"Pd 4d": 0.2, "Ir 5d": 0.21, "Te 5s": 0.02, "Te 5p": 0.33}}, "structure": {"cell": {"a": 6.968, "c": 5.233}, "sites": [["Pd", "2c", "1/3", "2/3", 0], ["Ir", "1a", 0, 0, 0], ["Te", "6k", 0.3266, 0, 0.2596]], "relaxed_in": "r²SCAN+rVV10", "starting_structure": "a guess, made by putting other elements into another crystal's structure, and relaxing or resizing it with learned potentials"}, "ground_state": {"method": "r²SCAN+rVV10", "program": "our DFT code", "energy_above_hull_meV_per_atom": 0, "magnetic_order": "none"}, "notes_on_the_results": {"notes": ["Within 1.5 eV of the Fermi level the density of states, per eV and atom and averaged over about 0.1 eV, is highest (0.83) at −1.35 eV. Within 1.5 eV of the Fermi level it is lowest (0.30) at +0.20 eV."]}, "run_times": {"this_property": ["Our DFT code, r²SCAN+rVV10 single point with density of states (9 atoms, 252 k-points, 1,573-point k-mesh for the density of states): 23 s on 16 vCPUs (AMD EPYC)."]}}